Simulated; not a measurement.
{"formula": "AgSe2Cl", "space_group": "P2_1/c", "property": "orbital make-up of the electronic states", "method": {"name": "r²SCAN+rVV10, with Löwdin's projections of the states", "program": "our DFT code", "known_error": "In our tests on 61 crystals, our DFT code and VASP agreed within 0.05 eV on a centre and 1 point on a share nine times in ten, but another choice of orbitals often changes a share by 10 to 60% of itself, and typically moves a centre by 0.1 eV, or by 0.3 for an early metal's d and 0.7 for a metal's p."}, "notes": ["Our DFT code projects the states on free atoms' orbitals, made orthogonal by Löwdin's method, and our own script averages over energy, so counts and shares are approximate.", "A shell's centre is the mean energy of the middle 80% of its filled states, over all its element's atoms, and its marks are the means around their 10% and 90% points. Its count includes its share of the bonds, so a formally empty shell has one too.", "Energies are from the valence-band top, and states are counted down to −12 eV, or −17 for Se 4p and Cl 3p. A shell may have gaps between its marks, so its centre is a mean and needn't be a level. Weight in a distant band can pull a mark far out, and the centre too.", "The shares of the highest filled and the lowest empty state are means over any states that are degenerate with them. Those within 0.3 eV can differ, since a flatter band nearby can outweigh that state.", "The rest of the states lies in shells that aren't named, such as most elements' outer s, or in no orbital, as between the atoms. Most metals' empty p shells aren't projected on, so their neighbours' counts and shares take in part of that weight.", "These states are calculated without spin–orbit coupling, which would split Se 4p.", "The remaining notes are on the crystal's structure and ground state.", "r²SCAN+rVV10 puts Cu's and Ag's filled d levels too high, so such a compound's gap is typically 0.6 to 1.1 eV too narrow, and can close."], "caution": "The crystal's structure or ground state is in some doubt; see the notes after the results.", "structure": {"cell": {"a": 8.386, "b": 4.308, "c": 12.564, "beta": 118.94}, "sites": [["Ag", "4e", 0.1881, 0.0445, 0.2599], ["Se", "4e", 0.3004, 0.0089, 0.6536], ["Se", "4e", 0.4658, 0.6498, 0.3541], ["Cl", "4e", 0.1152, 0.1633, 0.9068]], "relaxed_in": "r²SCAN+rVV10", "starting_structure": "a guess, made by putting other elements into another crystal's structure, and relaxing or resizing it with learned potentials"}, "values": {"filled_shells": {"Ag 4d": {"electrons_per_atom": 9.8, "centre_eV": -2.64, "lower_mark_eV": -3.9, "upper_mark_eV": -0.9}, "Se 4p": {"electrons_per_atom": 4.0, "centre_eV": null, "lower_mark_eV": null, "upper_mark_eV": -0.4}, "Cl 3p": {"electrons_per_atom": 5.6, "centre_eV": -2.27, "lower_mark_eV": -4.1, "upper_mark_eV": -0.7}}, "shares_within_0.3_eV_of_the_valence_band_top_percent": {"Se 4p": 57, "Ag 4d": 23, "Cl 3p": 18, "the rest": 3}, "shares_within_0.3_eV_of_the_conduction_band_bottom_percent": {"Se 4p": 81, "Ag 4d": 3, "Cl 3p": 3, "the rest": 13}, "shares_of_the_highest_filled_state_percent": {"Se 4p": 52, "Cl 3p": 24, "Ag 4d": 23, "the rest": 2}, "shares_of_the_lowest_empty_state_percent": {"Se 4p": 79, "Ag 4d": 3, "Cl 3p": 1, "the rest": 17}}, "ground_state": {"method": "r²SCAN+rVV10", "program": "our DFT code", "energy_above_hull_meV_per_atom": 24, "magnetic_order": "none"}, "notes_on_the_results": {"notes": ["Part of Se 4p lies far down, among the s bands, which pull its lower mark down to −7.2 eV, and can pull its centre too, which comes out at −3.25 eV, so neither is given as a value.", "The remaining notes are on the crystal's structure and ground state.", "The crystal's relaxation moved far from the starting structure."]}, "run_times": {"this_property": ["Our DFT code, r²SCAN+rVV10 single point with density of states (16 atoms, 54 k-points, 455-point k-mesh for the density of states): 80 s on 16 vCPUs (Intel Xeon)."]}}